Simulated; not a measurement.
{"property": "how strain changes a point defect's energies", "host": "β-Si3N4", "formula": "Si3N4", "defect": "Al on a site of Si paired with an interstitial H", "symbol": "Al_Si–H_i", "method": "Plane-wave PAW DFT, in a supercell of 168 sites with one k-point away from Γ, Gaussian smearing of 0.01 eV and no symmetry, at 0 K and without vibrations, dispersion or spin–orbit coupling. Each charge starts from its own lowest site, structure and spin, which a search of many sites, rebonded shapes and random moves had found in r²SCAN and HSE06, without strain and with an older build. HSE06 relaxed the atoms to 0.005 eV/Å without strain, and to 0.01 at each strain of the series. DD-r²SCAN and r²SCAN each moved the atoms again, without strain. Each method has its own lattice and elastic constants, and its cutoff's middle is 510 eV in HSE06, 570 eV in DD-r²SCAN and 570 eV in r²SCAN. DD-r²SCAN is a dielectric-dependent global hybrid on r²SCAN, whose 24.8% of exact exchange is the inverse of r²SCAN's optical permittivity. Each relaxed cell was searched for lower electronic states. A strained one starts from the unstrained structure and magnetic order, so another form may come lower under strain. Dipoles come from the stress less the perfect supercell's, averaged over the defect's own symmetry. Charged formation energies have Kumagai and Oba's correction, with r²SCAN's static permittivity and its slope in the strain. Their dipoles take the band edge's own slope, in place of the program's estimated offset.", "known_error": "Against measurements, and as a share of their mean size, HSE06 missed the volumes of 12 dopants in Si, Ge, GaAs and diamond by 20% on average, the pressure shifts of 16 levels in Si, Ge, GaAs and InP by 19%, and the traceless dipoles of 6 defects in Si and diamond by 26%, with every clear sign right. Most of those levels' shifts are largely the band's own. No other host was checked, and so no oxide or nitride.", "definitions": "Strain and stress are positive in tension. The conventional cell's a lies along x and its b in the plane of x and y, and tensors are listed as xx, yy, zz, yz, xz and xy. The elastic dipole is minus the formation energy's slope in the strain, with the atoms' chemical potentials fixed. The relaxation volume is that energy's slope in the pressure, where 1 Å³ is 6.24 meV/GPa. It's the crystal's change of volume at a fixed number of sites. An atom's listed neighbours are only its nearest, and may leave out bonds that are over about a tenth longer. A charged defect's values depend on where its electrons go, and have the Fermi level tied to the valence band's top unless they name the conduction band. Where a strain splits either edge, dipoles and slopes take its mean, while the series takes the highest valence state and the lowest conduction one. Under biaxial strain the crystal is a film on the named plane with a free face, and under uniaxial stress a bar along the named direction with free sides, both by linear elasticity. Slopes are for the printed orientation under each equivalent plane or direction. The series takes at each sign the one that lowers the energy most, as if the defect could turn. Each charge is oriented and turned by itself, so the difference of two charges' printed slopes needn't be a level's. The values hold only for the printed form and its copies under the host's symmetry. Any form on an unlike site or along an unlike bond wasn't strained, though it can lie close in energy and have slopes of the other sign.", "notes": ["At the charge -2: In the search this pair lay above its separated parts at every Fermi level, so it isn't bound, and would last only while they can't move."], "host_crystal": {"space_group": "P6_3/m", "a_b_c_Å": {"HSE06": [7.598, 7.598, 2.903], "DD-r²SCAN": [7.566, 7.566, 2.892], "r²SCAN": [7.605, 7.605, 2.906]}, "volume_per_atom_Å3": {"HSE06": 10.36, "DD-r²SCAN": 10.24, "r²SCAN": 10.4}, "bulk_modulus_GPa": {"HSE06": 257, "DD-r²SCAN": 269, "r²SCAN": 254}, "elastic_constants_in_HSE06_GPa": {"C11": 439, "C12": 199, "C13": 116, "C33": 571, "C44": 109, "C66": 120}, "band_gap_eV": {"HSE06": 5.78, "DD-r²SCAN": 7.01, "r²SCAN": 4.99}, "gap_under_pressure_meV_per_GPa": {"HSE06": 13.8, "DD-r²SCAN": 14.1, "r²SCAN": 14.4}, "dipole_to_add_per_unit_charge_for_the_conduction_band_in_HSE06_eV": [-4.3, -4.3, 21.1, 0.0, 0.0, 0.0]}, "states": [{"charge": 0, "net_spin_μB": 0, "structure_in_HSE06": {"point_group_within_0.1_Å": "1", "in_words": "One Al has 4 N at 1.80 to 1.92 Å, and lies on a site of Si, which in the perfect crystal has 4 neighbours at a mean 1.73 Å. One H lies between the sites, with 1 N at 1.05 Å.", "nearest_atoms_Å": ["Al -0.73 0.56 0.60", "H 0.73 -0.56 -0.60", "N 0.79 -0.61 0.45", "N -0.67 1.50 2.14", "N -2.13 -0.58 0.58", "N -0.67 1.49 -0.96"]}, "Bader_charges_and_volumes_in_HSE06": "Al +2.51 e and 3.6 Å³; H +0.44 e and 1.6 Å³; the perfect host's N -2.39 e and 15.7 Å³; the perfect host's Si +3.19 e and 3.2 Å³", "elastic_dipole_eV": {"HSE06": [8.0, 10.9, 10.6, 0.0, -0.4, -0.3], "DD-r²SCAN": [8.2, 11.2, 10.9, 0.0, -0.4, -0.2], "r²SCAN": [7.9, 10.8, 10.4, 0.0, -0.4, -0.2]}, "relaxation_volume_Å3": {"HSE06": 6.1, "DD-r²SCAN": 6.0, "r²SCAN": 6.1}, "slopes_of_the_formation_energy": {"meV_per_%_of_biaxial_strain": {"(0 0 1)": {"HSE06": -145, "DD-r²SCAN": -150, "r²SCAN": -146}}, "meV_per_%_of_strain_under_uniaxial_stress": {"[1 0 0]": {"HSE06": -21, "DD-r²SCAN": -22, "r²SCAN": -22}, "[1 1 0]": {"HSE06": -49, "DD-r²SCAN": -51, "r²SCAN": -49}, "[0 1 0]": {"HSE06": -55, "DD-r²SCAN": -57, "r²SCAN": -55}}}}, {"charge": -2, "net_spin_μB": 0, "structure_in_HSE06": {"point_group_within_0.1_Å": "1", "in_words": "One H lies between the sites, with 2 Si at 1.58 to 1.61 Å. One Al has 4 N at 1.82 to 1.84 Å, and lies on a site of Si, which in the perfect crystal has 4 neighbours at a mean 1.73 Å.", "nearest_atoms_Å": ["H -0.45 -0.95 0.73", "Al 0.45 0.94 -0.73", "Si -1.26 -1.40 2.00", "Si -1.29 -1.41 -0.57", "N -1.24 0.28 -0.82", "N 0.27 2.77 -0.73", "N 1.34 0.47 -2.27", "N 1.34 0.50 0.82"]}, "Bader_charges_and_volumes_in_HSE06": "H -0.79 e and 4.6 Å³; Al +2.51 e and 3.6 Å³", "elastic_dipole_eV": {"HSE06": [14.5, 16.0, 12.6, 0.5, 0.2, -3.9], "DD-r²SCAN": [15.0, 16.7, 12.8, 0.5, 0.2, -4.1], "r²SCAN": [14.7, 16.4, 12.3, 0.5, 0.2, -3.9]}, "relaxation_volume_Å3": {"HSE06": 9.0, "DD-r²SCAN": 8.9, "r²SCAN": 9.2}, "relaxation_volume_with_the_Fermi_level_at_the_conduction_band_Å3": {"HSE06": 4.6, "DD-r²SCAN": 4.4, "r²SCAN": 4.6}, "slopes_of_the_formation_energy": {"meV_per_%_of_biaxial_strain": {"(0 0 1)": {"HSE06": -254, "DD-r²SCAN": -265, "r²SCAN": -262}}, "meV_per_%_of_strain_under_uniaxial_stress": {"[1 0 0]": {"HSE06": -62, "DD-r²SCAN": -64, "r²SCAN": -64}, "[1 1 0]": {"HSE06": -31, "DD-r²SCAN": -32, "r²SCAN": -33}, "[0 1 0]": {"HSE06": -127, "DD-r²SCAN": -133, "r²SCAN": -130}}}}], "levels": [{"transition": "(0/-2)", "above_the_valence_band_eV": {"HSE06": 4.02, "DD-r²SCAN": 4.61, "r²SCAN": 3.35}, "growth_of_its_distance_from_the_valence_band_meV_per_GPa": {"HSE06": 9, "DD-r²SCAN": 9, "r²SCAN": 10}, "growth_of_its_distance_from_the_conduction_band_meV_per_GPa": {"HSE06": 5, "DD-r²SCAN": 5, "r²SCAN": 5}}], "agreement_of_the_methods": "Each of the defect's volumes and slopes has 3 methods. Of the 13 that aren't close to zero, they agree on every sign, and their range is a median 4% of the largest size. They agree on the order of the charges' volumes.", "series_in_HSE06": {"hydrostatic_pressure": {"volume_change_%": [-1.5, 0.0, 1.5], "pressure_GPa": [3.96, 0.0, -3.74], "band_gap_eV": [5.837, 5.784, 5.731], "charge_0": {"change_in_formation_energy_meV": [147, 0, -147], "mean_distance_from_Al_to_its_4_nearest_N_Å": [1.827, 1.837, 1.848], "mean_distance_from_H_to_its_1_nearest_N_Å": [1.055, 1.054, 1.053]}, "charge_-2": {"change_in_formation_energy_meV": [217, 0, -218], "mean_distance_from_H_to_its_2_nearest_Si_Å": [1.594, 1.596, 1.599], "mean_distance_from_Al_to_its_4_nearest_N_Å": [1.823, 1.833, 1.843]}, "(0/-2)_above_the_valence_band_eV": [4.053, 4.018, 3.983]}, "biaxial_strain_on_(0 0 1)": {"strain_%": [-2.0, -1.0, 0.0, 1.0, 2.0], "stress_GPa": [-12.24, -6.02, 0.0, 5.8, 11.34], "volume_change_per_unit_strain": 1.59, "band_gap_eV": [5.433, 5.61, 5.784, 5.918, 5.763], "rise_of_the_valence_top_beyond_its_mean_slope_meV": [2, 1, 0, 1, 4], "charge_0": {"change_in_formation_energy_meV": [270, 140, 0, -149, -307], "mean_distance_from_Al_to_its_4_nearest_N_Å": [1.818, 1.827, 1.837, 1.848, 1.859], "mean_distance_from_H_to_its_1_nearest_N_Å": [1.053, 1.054, 1.054, 1.054, 1.055]}, "charge_-2": {"change_in_formation_energy_meV": [465, 245, 0, -261, -536], "mean_distance_from_H_to_its_2_nearest_Si_Å": [1.639, 1.609, 1.596, 1.588, 1.582], "mean_distance_from_Al_to_its_4_nearest_N_Å": [1.812, 1.823, 1.833, 1.844, 1.855]}, "(0/-2)_above_the_valence_band_eV": [4.116, 4.071, 4.018, 3.962, 3.903]}, "uniaxial_stress_along_[1 0 0]_unless_another_is_named": {"strain_%": [-1.0, 0.0, 1.0], "stress_GPa": [-3.38, 0.0, 3.43], "volume_change_per_unit_strain": 0.46, "band_gap_eV": [5.732, 5.784, 5.831], "charge_0": {"direction": ["[1 0 0]", null, "[0 1 0]"], "change_in_formation_energy_meV": [18, 0, -57], "mean_distance_from_Al_to_its_4_nearest_N_Å": [1.836, 1.837, 1.841], "mean_distance_from_H_to_its_1_nearest_N_Å": [1.054, 1.054, 1.054]}, "charge_-2": {"direction": ["[1 1 0]", null, "[0 1 0]"], "change_in_formation_energy_meV": [24, 0, -134], "mean_distance_from_H_to_its_2_nearest_Si_Å": [1.603, 1.596, 1.6], "mean_distance_from_Al_to_its_4_nearest_N_Å": [1.831, 1.833, 1.836]}, "(0/-2)_above_the_valence_band_eV": [4.021, 4.018, 3.98]}}, "run_times": ["HSE06 relaxation and search for lower states of the perfect supercell, in the DFT code (168 atoms): 25 s on one H200.", "HSE06 relaxation and search for lower states, in the DFT code, 2 runs (169 atoms): 25 to 31 s each on one H100.", "HSE06 relaxations and searches for lower states under strain of the perfect supercell, in the DFT code, 4 runs (168 atoms): 36 to 72 s each on one H200.", "HSE06 relaxations and searches for lower states under strain, in the DFT code, 2 runs (169 atoms): 140 to 163 s each on one H100.", "HSE06 relaxations and searches for lower states under strain of the perfect supercell, in the DFT code (168 atoms): 38 s on one H100.", "DD-r²SCAN relaxation and search for lower states of the perfect supercell, in the DFT code (168 atoms): 33 s on one H100.", "DD-r²SCAN relaxation and search for lower states, in the DFT code, 2 runs (169 atoms): 33 to 54 s each on one H100.", "r²SCAN relaxation and search for lower states of the perfect supercell, in the DFT code (168 atoms): 95 s on 8 vCPUs (AMD EPYC).", "r²SCAN relaxation and search for lower states, in the DFT code, 2 runs (169 atoms): 320 to 341 s each on 8 vCPUs (Intel Xeon)."]}